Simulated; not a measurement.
{"formula": "FePtAs6", "space_group": "C2/m", "property": "Bader charges", "method": {"name": "r²SCAN, with Bader's analysis of the density", "program": "our DFT code", "known_error": "In our tests on over 100 crystals, our DFT code's and VASP's mean charges of an element differed by 0.01 e in the median, and by about 0.3 e at most, in perchlorates, where our DFT code's match a calculation with all the electrons."}, "notes": ["Sites are numbered by element in the order of the structure's list, and are given only where an element's atoms differ by 0.05 e or more.", "A Bader charge is not an oxidation state: in a salt it's usually smaller, and in an alloy it also counts how the atoms share the space.", "Our own script averages the atoms' charges, and gives any maximum of the density on a bond between two like atoms of a non-metal or metalloid to those atoms.", "The values leave out spin–orbit coupling.", "The remaining notes are on the crystal's structure and ground state.", "The ground state's two gaps alone don't show whether spin–orbit coupling has inverted the bands."], "caution": "The crystal's structure or ground state is in some doubt; see the notes after the results.", "values": {"mean_charges_e": {"Fe": 0.28, "Pt": -0.38, "As": 0.02}, "charges_of_unlike_sites_e": {"As1": 0.1, "As2": -0.07, "As3": 0.02, "As4": 0.01}, "mean_basin_volumes_Å3": {"Fe": 11.3, "Pt": 19.9, "As": 19.4}}, "structure": {"cell": {"a": 11.845, "b": 8.39, "c": 8.408, "beta": 134.77}, "sites": [["Fe", "4e", 0.25, 0.25, 0], ["Pt", "4f", 0.25, 0.25, 0.5], ["As", "4i", 0.1434, 0, 0.2853], ["As", "4i", 0.1662, 0, 0.0143], ["As", "8j", 0.0113, 0.3525, 0.8572], ["As", "8j", 0.1469, 0.1547, 0.6587]], "relaxed_in": "r²SCAN", "starting_structure": "a guess, made by putting other elements into another crystal's structure, and relaxing or resizing it with learned potentials"}, "ground_state": {"method": "r²SCAN", "program": "our DFT code", "energy_above_hull_meV_per_atom": 0, "magnetic_order": "none"}, "notes_on_the_results": {"notes": ["The remaining notes are on the crystal's structure and ground state.", "In r²SCAN, a gap as narrow as this crystal's is often half the real one, or less."]}, "run_times": {"this_property": ["Our DFT code, r²SCAN single point with Bader charges (16 atoms, 5×5×5 k-mesh): 20 s on 16 vCPUs (AMD EPYC)."]}}